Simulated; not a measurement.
{"formula": "W6Mn6C", "space_group": "Fd-3m", "property": "plasma frequency and Fermi velocity", "method": {"name": "r²SCAN", "program": "The DFT code and BoltzTraP2 26.3.1", "known_error": "In our tests on 28 metals, its plasma frequencies missed the measured ones by 13% in the median and were mostly too high, most of all in the magnets Fe and FeSn, at 1.7 and 2.6 times the measured."}, "notes": ["BoltzTraP2 interpolated the bands from 1963 irreducible k-points. The sums over the Fermi surface are at 300 K, without spin–orbit coupling, averaged over magnetic domains. The plasma frequency is Drude's, unscreened. All electrons are taken to have one mean free path λ, which isn't calculated. Correlations that make electrons heavier are left out.", "These are the figures of the magnetic order that is given, and can change much with that order.", "The remaining notes are on the crystal's structure and ground state.", "r²SCAN can give a metal moments that are too large, or that the real one lacks, and can choose the wrong order."], "caution": "The crystal's structure or ground state is in some doubt; see the notes after the results.", "values": {"plasma_frequency_eV": 1.71, "rms_fermi_velocity_1e5_m_per_s": 1.54, "resistivity_times_mean_free_path_1e-16_ohm_m2": 28.4}, "structure": {"origin_choice": 2, "cell": {"a": 11.048}, "sites": [["W", "48f", 0.4291, 0.125, 0.125], ["Mn", "16c", 0, 0, 0], ["Mn", "32e", 0.2059, 0.2059, 0.2059], ["C", "8b", 0.375, 0.375, 0.375]], "relaxed_in": "r²SCAN", "starting_structure": "a guess, made by putting other elements into another crystal's structure, and relaxing or resizing it with learned potentials"}, "ground_state": {"method": "r²SCAN", "program": "dft", "energy_above_hull_meV_per_atom": 88, "magnetic_order": "antiferromagnetic"}, "notes_on_the_results": {"notes": ["On their own k-mesh, these sums have 0.61 states per eV and atom at the Fermi level.", "The remaining notes are on the crystal's structure and ground state.", "In its magnetic order, a distortion strains the crystal by up to 0.3% and shifts atoms by up to 0.02 Å, which is averaged out in the structure that is given."]}, "run_times": {"this_property": ["r²SCAN single point with band energies, 21 runs (26 atoms, 7×7×7 k-mesh, spin-polarised): from 58 s (bands at 46 k-points) to 3.5 min (bands at 281 k-points) on 16 vCPUs, summing to 43 min.", "BoltzTraP2, band interpolation and Boltzmann transport, 5 runs (26 atoms, 28 bands): from 10 s (46 irreducible k-points) to 44 s (1,963 irreducible k-points) on 4 vCPUs (AMD EPYC), summing to 91 s.", "Together these used 12 vCPU-hours."]}}